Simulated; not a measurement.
{"property": "nucleation of a metal on a surface: a small cluster, flat against heaped", "metal": "Ni", "atoms": 5, "substrate": "monolayer 1T-HfS₂", "series": ["Ni clusters on monolayer 1T-HfS₂, by the number of atoms", "Clusters of 5 atoms on monolayer 1T-HfS₂, by the metal", "Clusters of 5 Ni atoms, by the substrate"], "slab": "It's one free-standing layer. Its cell has 48 atoms.", "method": "Plane-wave PAW DFT, with a dipole correction, a 2×2 k-mesh and 0.03 eV of Gaussian smearing, from which the energies are extrapolated to none. r²SCAN+rVV10 (cutoff 510 eV) chose the structures. PBEsol (420 eV) and rev-vdW-DF2 (420 eV) relaxed those again wherever they give a value, with no wider search. Each of these has its own lattice constant. In the DFT code each final energy had a search for lower electronic states with collinear spins, which doesn't try every magnetic order. There is no spin–orbit, zero-point or thermal term, and no vibrations were calculated. The free atom is in each method's lowest state, which needn't be the real atom's.", "search": "The learned potentials PET-MAD-S v1.6.0 and PET-OMat-S v1.0.0 (with D3) and a third one relaxed 470 random, grown and altered starts, and any that split or came within 4.3 Å of its periodic image was dropped. r²SCAN+rVV10 at 450 eV on a 1×1 k-mesh shifted off Γ began to relax 23 of their low structures, and went on with 7, of which 3 had the full settings. A potential also chose some of the relaxations' steps, but every structure here ends on DFT's own forces (at most 0.06 eV/Å, or 0.08 in the other relaxed methods).", "definitions": "A cluster is heaped if an atom sits on top of others, or stands over 1.2 Å above one and clearly further from the slab, so an upright one counts. Any other is called flat, and can be tilted, puckered or even three-dimensional. Either may be a saddle. One under which a bond of the slab has parted counts apart, as reacted. Reactions, alloying and defects weren't searched for. But for their difference, the energies are of the lower of flat and heaped, and a positive binding is a gain.", "known_errors": "This method missed our own marks against measurements. In r²SCAN+rVV10, dimers' binding on metals had a median error of 47% (0.09 eV; always guessing the measured median gives 34%), too strong in 6 of 14, with the right sign in 10 of 11 changes over 0.1 eV. Lone atoms' binding, nearly all on metals, had a median error of 26% (0.53 eV; always guessing the measured median gives 15%), too strong in 21 of 26, with the right sign in 48 of 62 changes over 0.1 eV. Whether the flat cluster of six is the lower gave the observed wetting in 50 of 59 pairs, and wrongly said 'wets' in 9 and 'does not wet' in 0, while guessing that metals alone are wetted gets 50. No nitride, silica or passivated face was among these. A search of twice the effort from another seed, on 25 random pairs of this sort, ended over 0.1 eV lower for 8 of 129 structures and as much higher for 1 (by at most 1.2 eV, or 11% of that one's binding against free atoms). It found 6 forms that the first hadn't, and missed 3. With a denser mesh (and a metal one layer thicker) or a wider sheet, the binding per atom of 12 clusters of four against free atoms moved by at most 0.09 eV (2%). Heaped less flat moved by at most 0.11 eV (10% of its mean size), but for one case whose new search missed the lowest heap, by 2.0 eV.", "doubts": ["Some of these results are doubtful; see the notes after them."], "energies_eV": {"heaped less flat, for the whole cluster (positive if flat is lower)": {"r²SCAN+rVV10": 1.81, "PBEsol": 2.48, "rev-vdW-DF2": 1.93}, "binding per atom, against lone adatoms": {"r²SCAN+rVV10": -0.37, "PBEsol": -0.41, "rev-vdW-DF2": -0.36}, "binding of the last atom, against a lone adatom": {"r²SCAN+rVV10": -0.42, "PBEsol": -0.46, "rev-vdW-DF2": -0.33}, "energy per atom over the bulk metal": {"r²SCAN+rVV10": 1.0, "PBEsol": 0.62, "rev-vdW-DF2": 0.79}, "binding per atom, against free atoms": {"r²SCAN+rVV10": 3.85, "PBEsol": 4.83, "rev-vdW-DF2": 4.08}, "binding against two clusters, of 3 and 2 atoms": {"r²SCAN+rVV10": -0.07, "PBEsol": -0.05, "rev-vdW-DF2": -0.05}}, "agreement_on_the_sign": {"heaped less flat, for the whole cluster (positive if flat is lower)": "all 3 methods agree", "binding per atom, against lone adatoms": "all 3 methods agree"}, "reacted_over_the_lowest_intact_in_r²SCAN+rVV10_eV": -0.17, "structures_in_r²SCAN+rVV10": {"surface_cell_ang": [[14.53, 0.0], [7.27, 12.59]], "flat": {"shape": "planar", "raised_atoms": 0, "distances_between_neighbours_ang": [2.42, 2.42, 2.44, 2.44], "each_atom's_nearest_in_the_slab_ang": ["S 2.14, S 2.14, S 2.22", "S 2.10, S 2.14", "S 2.13, S 2.13, S 2.34", "S 2.10, S 2.14", "S 2.14, S 2.14, S 2.22"], "heights_over_the_clean_slab's_highest_atom_but_H_ang": [0.33, 0.79, 0.36, 0.8, 0.33], "largest_move_of_a_slab_atom_but_H_ang": 0.29, "bader_charge_e": 0.82, "atoms'_Hirshfeld_moments_muB": [0.0, 0.1, 0.1, 0.1, 0.0], "moment_of_the_cell_muB": 0.4, "work_function_eV": 4.6, "binding_within_the_cluster_lifted_off_and_frozen_eV": 7.17, "binding_of_that_frozen_cluster_to_the_slab_eV": 12.07, "distance_to_its_periodic_image_ang": 7.2, "atoms_from_its_middle_ang": ["Ni -3.68 -0.61 -0.19", "Ni -1.85 0.91 0.27", "Ni 0.00 -0.62 -0.16", "Ni 1.85 0.92 0.28", "Ni 3.67 -0.61 -0.19"], "nearest_slab_atoms_ang": ["S 0.00 1.72 -0.30", "S 1.83 -1.68 -0.42", "S -1.83 -1.67 -0.42", "S 3.75 1.61 -0.41", "S -3.75 1.60 -0.42", "S -5.52 -1.65 -0.51", "S 5.52 -1.65 -0.51", "Hf -1.85 0.43 -2.13", "Hf 1.84 0.43 -2.13", "Hf 0.00 -2.68 -1.98", "Hf -3.64 -2.69 -1.99", "Hf 3.65 -2.69 -2.00", "Hf 5.47 0.47 -1.99", "Hf -5.47 0.47 -1.99", "S 3.66 -0.59 -3.49", "S -3.67 -0.59 -3.49", "S 0.00 -0.60 -3.49"]}, "heaped": {"shape": "three-dimensional", "raised_atoms": 1, "distances_between_neighbours_ang": [2.28, 2.35, 2.35, 2.44, 2.45, 2.56], "each_atom's_nearest_in_the_slab_ang": ["S 2.17, S 2.26", "S 2.21, S 2.24, S 2.40, Hf 2.50", "S 2.08, S 2.15", "S 2.15, S 2.18, S 2.19", "S 3.08"], "heights_over_the_clean_slab's_highest_atom_but_H_ang": [1.06, 0.87, 0.62, 0.42, 2.6], "largest_move_of_a_slab_atom_but_H_ang": 0.22, "bader_charge_e": 0.75, "atoms'_Hirshfeld_moments_muB": [0.5, 0.1, 0.1, 0.1, 1.3], "moment_of_the_cell_muB": 2.0, "highest_filled_and_lowest_empty_level_on_the_mesh_from_the_vacuum_eV": [-4.87, -4.59], "binding_within_the_cluster_lifted_off_and_frozen_eV": 8.7, "binding_of_that_frozen_cluster_to_the_slab_eV": 8.74, "distance_to_its_periodic_image_ang": 9.3, "atoms_from_its_middle_ang": ["Ni -0.29 -1.21 -0.06", "Ni -1.70 1.80 -0.25", "Ni 0.51 1.04 -0.49", "Ni 2.00 -2.18 -0.70", "Ni -0.51 0.55 1.49"], "nearest_slab_atoms_ang": ["S 2.18 -0.07 -1.04", "S 0.15 3.08 -1.08", "S -1.82 -0.19 -1.21", "S 3.86 -3.26 -1.03", "S 0.10 -3.25 -0.95", "S -3.43 2.98 -1.06", "Hf -1.61 1.98 -2.74", "Hf 0.21 -1.10 -2.59", "Hf 2.02 1.99 -2.58", "Hf 2.01 -4.30 -2.49", "Hf 3.83 -1.16 -2.60", "S 2.00 -2.25 -4.01"]}, "reacted": {"shape": "planar", "distances_between_neighbours_ang": [2.37, 2.37, 2.42, 2.46], "each_atom's_nearest_in_the_slab_ang": ["S 2.18, S 2.19, S 2.20", "S 2.17, S 2.22, Hf 2.48", "S 2.10, S 2.16", "S 2.15, S 2.15, S 2.16", "S 2.14, S 2.15, S 2.21"], "heights_over_the_clean_slab's_highest_atom_but_H_ang": [0.32, 0.84, 0.43, 0.44, 0.31], "slab_bonds_parted": {"Hf–S": 2}, "largest_move_of_a_slab_atom_but_H_ang": 1.38, "bader_charge_e": 0.68, "atoms'_Hirshfeld_moments_muB": [0.1, 0.3, 0.1, 0.2, 0.1], "moment_of_the_cell_muB": 0.6, "work_function_eV": 4.74, "distance_to_its_periodic_image_ang": 9.5, "atoms_from_its_middle_ang": ["Ni 2.63 1.60 -0.15", "Ni -0.92 -0.19 0.38", "Ni 0.18 1.88 -0.04", "Ni 0.89 -1.67 -0.03", "Ni -2.78 -1.62 -0.16"], "nearest_slab_atoms_ang": ["S 1.20 0.27 0.85", "S -0.95 -2.72 -0.38", "S -4.64 -2.67 -0.44", "S -0.87 3.70 -0.52", "S 2.76 -2.70 -0.39", "S -2.81 0.58 -0.34", "S 2.69 3.75 -0.55", "S 4.55 0.57 -0.39", "Hf 0.93 2.76 -2.21", "Hf -1.03 -0.57 -2.07", "Hf 2.72 -0.53 -1.79", "Hf -2.76 -3.70 -1.97", "Hf -4.63 -0.54 -1.92", "Hf 0.88 -3.70 -1.92", "Hf 4.53 2.64 -1.95", "S 2.72 1.49 -3.40", "S 0.91 -1.52 -3.30", "S -2.81 -1.58 -3.45"]}}, "lone_adatom": {"binding_against_the_free_atom_eV": {"r²SCAN+rVV10": 4.22, "PBEsol": 5.25, "rev-vdW-DF2": 4.44}, "in_r²SCAN+rVV10": {"each_atom's_nearest_in_the_slab_ang": ["S 2.16, S 2.16, S 2.16"], "heights_over_the_clean_slab's_highest_atom_but_H_ang": [0.34], "largest_move_of_a_slab_atom_but_H_ang": 0.07, "bader_charge_e": 0.24, "atoms'_Hirshfeld_moments_muB": [0.0], "moment_of_the_cell_muB": 0.0, "highest_filled_and_lowest_empty_level_on_the_mesh_from_the_vacuum_eV": [-6.08, -4.99]}}, "free_atom's_unpaired_electrons": {"r²SCAN+rVV10": 2.0, "PBEsol": 2.0, "rev-vdW-DF2": 2.0, "HSE06+D3(BJ)": 2.0}, "bulk_metal_cohesive_energy_eV": {"r²SCAN+rVV10": 4.85, "PBEsol": 5.46, "rev-vdW-DF2": 4.88}, "clean_slab_in_r²SCAN+rVV10": {"band_edges_from_the_vacuum_on_a_3x3_mesh_through_Gamma_eV": [-6.71, -5.08]}, "other_runs": "Those of the lone adatom, the clean slab and the other references are in this pair's record of two atoms, and each smaller cluster's in its own.", "notes_on_the_results": {"doubts": ["With 5 Ni a reacted structure lies lower in r²SCAN+rVV10, so the intact ones that the energies use are only metastable.", "The program questioned the state or energy of the free atom in rev-vdW-DF2 (unfinished_search)."]}, "run_times": ["relaxations with a learned potential, and not DFT, 5 runs (53 atoms): 1 to 20 s each on one shared H100.", "search for a cluster's structures on the learned potential PET-MAD-S v1.6.0 (53 atoms): 253 s on 8 vCPUs (AMD EPYC).", "search for a cluster's structures on the learned potential PET-OMat-S v1.0.0 (53 atoms): 322 s on 8 vCPUs (AMD EPYC).", "r²SCAN+rVV10 points of a first look at a cluster, in the DFT code, 14 runs (53 atoms): 146 to 786 s each on 8 vCPUs (AMD EPYC, AMD EPYC 9755, Intel Xeon).", "r²SCAN+rVV10 points of a first look at a cluster (first steps chosen on PET-MAD-S v1.6.0, corrected to them), in the DFT code, 5 runs (53 atoms): 165 to 258 s each on 8 vCPUs (AMD EPYC, AMD EPYC 9755).", "r²SCAN+rVV10 points of a first look at a cluster (first steps chosen on PET-OMat-S v1.0.0, corrected to them), in the DFT code, 4 runs (53 atoms): 181 to 250 s each on 8 vCPUs (AMD EPYC, AMD EPYC 9755).", "r²SCAN+rVV10 points that relax a cluster, in the DFT code, 5 runs (53 atoms): 58 to 512 s each on 8 vCPUs (AMD EPYC, AMD EPYC 9755, Intel Xeon).", "r²SCAN+rVV10 points that relax a cluster (first steps chosen on PET-OMat-S v1.0.0, corrected to them), in the DFT code (53 atoms): 142 s on 8 vCPUs (Intel Xeon).", "r²SCAN+rVV10 points that relax a cluster (first steps chosen on PET-MAD-S v1.6.0, corrected to them), in the DFT code (53 atoms): 245 s on 8 vCPUs (AMD EPYC 9755).", "r²SCAN+rVV10 points that relax a cluster, with the search for lower states, in the DFT code, 2 runs (53 atoms): 724 to 2,205 s each on 16 vCPUs (AMD EPYC, Intel Xeon).", "r²SCAN+rVV10 points that relax a cluster, with the search for lower states (first steps chosen on PET-MAD-S v1.6.0, corrected to them), in the DFT code (53 atoms): 742 s on 16 vCPUs (AMD EPYC 9755).", "PBEsol points that relax a cluster, with the search for lower states, in the DFT code, 2 runs (53 atoms): 378 to 534 s each on 16 vCPUs (Intel Xeon).", "rev-vdW-DF2 points that relax a cluster, with the search for lower states, in the DFT code, 2 runs (53 atoms): 421 to 589 s each on 16 vCPUs (AMD EPYC 9755).", "r²SCAN+rVV10 single points of a cluster lifted off its slab, with the search for lower states, in the DFT code, 2 runs (5 atoms): 834 to 1,608 s each on 8 vCPUs (AMD EPYC 9755)."]}